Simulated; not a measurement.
{"property": "nucleation of a metal on a surface: a small cluster, flat against heaped", "metal": "Re", "atoms": 2, "substrate": "monolayer WS₂", "series": ["Re clusters on monolayer WS₂, by the number of atoms", "Clusters of 2 atoms on monolayer WS₂, by the metal", "Clusters of 2 Re atoms, by the substrate"], "slab": "It's one free-standing layer. Its cell has 48 atoms.", "method": "Plane-wave PAW DFT, with a dipole correction, a 2×2 k-mesh and 0.03 eV of Gaussian smearing, from which the energies are extrapolated to none. r²SCAN+rVV10 (cutoff 450 eV) chose the structures. PBEsol (420 eV) and rev-vdW-DF2 (420 eV) relaxed those again wherever they give a value, with no wider search. Each of these has its own lattice constant. HSE06+D3(BJ) (420 eV) gives single points on r²SCAN+rVV10's structures. In the DFT code each final energy had a search for lower electronic states with collinear spins, which doesn't try every magnetic order. There is no spin–orbit, zero-point or thermal term, and no vibrations were calculated. The free atom is in each method's lowest state, which needn't be the real atom's.", "search": "The learned potentials PET-MAD-S v1.6.0 and PET-OMat-S v1.0.0 (with D3) and a third one relaxed 350 random, grown and altered starts, and any that split or came within 4.3 Å of its periodic image was dropped. r²SCAN+rVV10 at 450 eV on a 1×1 k-mesh shifted off Γ began to relax 19 of their low structures, and went on with 6, of which 3 had the full settings. A potential also chose some of the relaxations' steps, but every structure here ends on DFT's own forces (at most 0.06 eV/Å, or 0.08 in the other relaxed methods).", "definitions": "A cluster is heaped if an atom sits on top of others, or stands over 1.2 Å above one and clearly further from the slab, so an upright one counts. Any other is called flat, and can be tilted, puckered or even three-dimensional. Either may be a saddle. One under which a bond of the slab has parted counts apart, as reacted. Reactions, alloying and defects weren't searched for. But for their difference, the energies are of the lower of flat and heaped, and a positive binding is a gain.", "known_errors": "This method missed our own marks against measurements. In r²SCAN+rVV10, dimers' binding on metals had a median error of 47% (0.09 eV; always guessing the measured median gives 34%), too strong in 6 of 14, with the right sign in 10 of 11 changes over 0.1 eV. Lone atoms' binding, nearly all on metals, had a median error of 26% (0.53 eV; always guessing the measured median gives 15%), too strong in 21 of 26, with the right sign in 48 of 62 changes over 0.1 eV. Whether the flat cluster of six is the lower gave the observed wetting in 50 of 59 pairs, and wrongly said 'wets' in 9 and 'does not wet' in 0, while guessing that metals alone are wetted gets 50. No nitride, silica or passivated face was among these. A search of twice the effort from another seed, on 25 random pairs of this sort, ended over 0.1 eV lower for 8 of 129 structures and as much higher for 1 (by at most 1.2 eV, or 11% of that one's binding against free atoms). It found 6 forms that the first hadn't, and missed 3. With a denser mesh (and a metal one layer thicker) or a wider sheet, the binding per atom of 12 clusters of four against free atoms moved by at most 0.09 eV (2%). Heaped less flat moved by at most 0.11 eV (10% of its mean size), but for one case whose new search missed the lowest heap, by 2.0 eV.", "doubts": ["Some of these results are doubtful; see the notes after them."], "energies_eV": {"heaped less flat, for the whole cluster (positive if flat is lower)": {"r²SCAN+rVV10": -0.74, "PBEsol": -0.71, "rev-vdW-DF2": -0.63, "HSE06+D3(BJ)": -0.84}, "binding per atom, against lone adatoms": {"r²SCAN+rVV10": 1.67, "PBEsol": 1.6, "rev-vdW-DF2": 1.8, "HSE06+D3(BJ)": 1.53}, "binding of the last atom, against a lone adatom": {"r²SCAN+rVV10": 3.35, "PBEsol": 3.2, "rev-vdW-DF2": 3.6, "HSE06+D3(BJ)": 3.06}, "energy per atom over the bulk metal": {"r²SCAN+rVV10": 5.14, "PBEsol": 5.17, "rev-vdW-DF2": 4.92}, "binding per atom, against free atoms": {"r²SCAN+rVV10": 2.82, "PBEsol": 3.62, "rev-vdW-DF2": 3.16, "HSE06+D3(BJ)": 2.61}}, "agreement_on_the_sign": {"heaped less flat, for the whole cluster (positive if flat is lower)": "all 4 methods agree", "binding per atom, against lone adatoms": "all 4 methods agree"}, "reacted_over_the_lowest_intact_in_r²SCAN+rVV10_eV": -2.89, "structures_in_r²SCAN+rVV10": {"surface_cell_ang": [[12.68, 0.0], [6.34, 10.98]], "flat": {"shape": "a line", "raised_atoms": 0, "distances_between_neighbours_ang": [2.1], "each_atom's_nearest_in_the_slab_ang": ["S 2.57, S 2.57", "S 2.28"], "heights_over_the_clean_slab's_highest_atom_but_H_ang": [2.04, 2.22], "largest_move_of_a_slab_atom_but_H_ang": 0.03, "bader_charge_e": 0.52, "atoms'_Hirshfeld_moments_muB": [2.0, -0.5], "moment_of_the_cell_muB": 2.0, "highest_filled_and_lowest_empty_level_on_the_mesh_from_the_vacuum_eV": [-4.61, -3.98], "binding_within_the_cluster_lifted_off_and_frozen_eV": 3.14, "binding_of_that_frozen_cluster_to_the_slab_eV": 1.76, "distance_to_its_periodic_image_ang": 10.9, "atoms_from_its_middle_ang": ["Re 0.00 1.04 -0.09", "Re 0.00 -1.04 0.09"], "nearest_slab_atoms_ang": ["S 0.00 -1.60 -2.12", "S -1.58 1.16 -2.11", "S 1.58 1.16 -2.11"]}, "heaped": {"shape": "a line", "raised_atoms": 1, "distances_between_neighbours_ang": [2.17], "each_atom's_nearest_in_the_slab_ang": ["S 4.01", "S 2.32, S 2.32, S 2.32"], "heights_over_the_clean_slab's_highest_atom_but_H_ang": [3.61, 1.44], "largest_move_of_a_slab_atom_but_H_ang": 0.07, "bader_charge_e": 0.53, "atoms'_Hirshfeld_moments_muB": [2.6, -0.5], "moment_of_the_cell_muB": 2.0, "highest_filled_and_lowest_empty_level_on_the_mesh_from_the_vacuum_eV": [-4.38, -3.82], "binding_within_the_cluster_lifted_off_and_frozen_eV": 2.94, "binding_of_that_frozen_cluster_to_the_slab_eV": 2.69, "distance_to_its_periodic_image_ang": 12.7, "atoms_from_its_middle_ang": ["Re 0.00 0.00 1.08", "Re 0.00 0.00 -1.08"], "nearest_slab_atoms_ang": ["S 0.00 -1.86 -2.47", "S -1.62 0.94 -2.47", "S 1.62 0.94 -2.47", "W 0.00 0.00 -4.08"]}, "reacted": {"shape": "a line", "distances_between_neighbours_ang": [2.28], "each_atom's_nearest_in_the_slab_ang": ["S 2.23, S 2.33, S 2.33", "S 2.43, W 2.67, W 2.68, S 2.74, S 2.76"], "heights_over_the_clean_slab's_highest_atom_but_H_ang": [1.3, 0.38], "slab_bonds_parted": {"S–W": 3}, "largest_move_of_a_slab_atom_but_H_ang": 2.78, "bader_charge_e": 1.06, "atoms'_Hirshfeld_moments_muB": [0.3, 1.1], "moment_of_the_cell_muB": 2.0, "highest_filled_and_lowest_empty_level_on_the_mesh_from_the_vacuum_eV": [-4.92, -4.53], "distance_to_its_periodic_image_ang": 11.0, "atoms_from_its_middle_ang": ["Re 0.00 1.04 0.46", "Re 0.00 -1.04 -0.46"], "nearest_slab_atoms_ang": ["S 0.01 -0.62 1.94", "S -1.59 2.14 -0.85", "S 1.57 2.14 -0.86", "W 1.59 -1.52 -2.55", "W -1.60 -1.52 -2.55", "S 1.54 -3.27 -0.91", "S -1.56 -3.27 -0.91", "W -0.01 1.14 -2.42", "S 3.13 -0.61 -0.92", "S -3.15 -0.61 -0.92"]}}, "states_in_HSE06+D3(BJ)": {"flat": {"moment_of_the_cell_muB": 2.0, "highest_filled_and_lowest_empty_level_on_the_mesh_from_the_vacuum_eV": [-4.52, -3.62]}, "heaped": {"moment_of_the_cell_muB": 2.0, "highest_filled_and_lowest_empty_level_on_the_mesh_from_the_vacuum_eV": [-4.62, -3.58]}, "clean slab": {"band_edges_from_the_vacuum_on_a_3x3_mesh_through_Gamma_eV": [-6.12, -3.79]}, "D3's_part_of_heaped_less_flat_which_can_jump_with_coordination_eV": 0.17}, "lone_adatom": {"binding_against_the_free_atom_eV": {"r²SCAN+rVV10": 1.14, "PBEsol": 2.02, "rev-vdW-DF2": 1.36, "HSE06+D3(BJ)": 1.08}, "in_r²SCAN+rVV10": {"each_atom's_nearest_in_the_slab_ang": ["S 2.23, S 2.23, S 2.23"], "heights_over_the_clean_slab's_highest_atom_but_H_ang": [1.25], "largest_move_of_a_slab_atom_but_H_ang": 0.06, "bader_charge_e": 0.58, "atoms'_Hirshfeld_moments_muB": [1.8], "moment_of_the_cell_muB": 3.0, "highest_filled_and_lowest_empty_level_on_the_mesh_from_the_vacuum_eV": [-4.87, -4.18]}}, "free_atom's_unpaired_electrons": {"r²SCAN+rVV10": 5.0, "PBEsol": 5.0, "rev-vdW-DF2": 5.0, "HSE06+D3(BJ)": 5.0}, "bulk_metal_cohesive_energy_eV": {"r²SCAN+rVV10": 7.96, "PBEsol": 8.79, "rev-vdW-DF2": 8.08}, "clean_slab_in_r²SCAN+rVV10": {"band_edges_from_the_vacuum_on_a_3x3_mesh_through_Gamma_eV": [-5.95, -3.98]}, "notes_on_the_results": {"doubts": ["The lone adatom is only metastable. A separate search found one that stretches or opens a bond of the surface, and is more strongly bound by 1.65 eV in PBEsol (45% of its binding), 1.93 eV in rev-vdW-DF2 (59% of its binding) and 1.87 eV in r²SCAN+rVV10 (62% of its binding).", "With 2 Re a reacted structure lies lower in r²SCAN+rVV10, so the intact ones that the energies use are only metastable."]}, "run_times": ["relaxations with a learned potential, and not DFT, 6 runs (49 to 50 atoms): 1 to 8 s each on one shared H100.", "search for a cluster's structures on the learned potential PET-MAD-S v1.6.0, 2 runs (49 to 50 atoms): 123 to 177 s each on 8 vCPUs (AMD EPYC).", "search for a cluster's structures on the learned potential PET-OMat-S v1.0.0, 2 runs (49 to 50 atoms): 81 to 181 s each on 8 vCPUs (AMD EPYC).", "r²SCAN+rVV10 points of a first look at a cluster, in the DFT code, 11 runs (49 to 50 atoms): 75 to 451 s each on 8 vCPUs (AMD EPYC, AMD EPYC 9755, Intel Xeon).", "r²SCAN+rVV10 points of a first look at a cluster (first steps chosen on PET-MAD-S v1.6.0, corrected to them), in the DFT code, 7 runs (49 to 50 atoms): 141 to 593 s each on 8 vCPUs (AMD EPYC, AMD EPYC 9755, Intel Xeon).", "r²SCAN+rVV10 points of a first look at a cluster (first steps chosen on PET-OMat-S v1.0.0, corrected to them), in the DFT code, 9 runs (49 to 50 atoms): 101 to 418 s each on 8 vCPUs (AMD EPYC, AMD EPYC 9755, Intel Xeon).", "r²SCAN+rVV10 points that relax a cluster (first steps chosen on PET-MAD-S v1.6.0, corrected to them), in the DFT code, 3 runs (49 to 50 atoms): 42 to 1,331 s each on 8 vCPUs (AMD EPYC, Intel Xeon).", "r²SCAN+rVV10 points that relax a cluster (first steps chosen on PET-OMat-S v1.0.0, corrected to them), in the DFT code, 2 runs (50 atoms): 487 to 871 s each on 8 vCPUs (AMD EPYC, Intel Xeon).", "r²SCAN+rVV10 points that relax a cluster, in the DFT code, 3 runs (49 to 50 atoms): 239 to 458 s each on 8 vCPUs (AMD EPYC, Intel Xeon).", "r²SCAN+rVV10 points that relax a cluster, with the search for lower states, in the DFT code, 2 runs (50 atoms): 186 to 202 s each on 16 vCPUs (AMD EPYC).", "r²SCAN+rVV10 points that relax a cluster, with the search for lower states (first steps chosen on PET-MAD-S v1.6.0, corrected to them), in the DFT code, 2 runs (49 to 50 atoms): 190 to 263 s each on 16 vCPUs (AMD EPYC, Intel Xeon).", "PBEsol points that relax a cluster, with the search for lower states, in the DFT code (50 atoms): 113 s on 16 vCPUs (AMD EPYC).", "rev-vdW-DF2 points that relax a cluster, with the search for lower states, in the DFT code (50 atoms): 106 s on 16 vCPUs (AMD EPYC).", "HSE06+D3(BJ) single point of a cluster on its slab, with the search for lower states, in the DFT code, 3 runs (49 to 50 atoms): 501 to 723 s each on 32 vCPUs (AMD EPYC, AMD EPYC 9755, Intel Xeon).", "r²SCAN+rVV10 single points of a cluster lifted off its slab, with the search for lower states, in the DFT code, 2 runs (2 atoms): 90 to 181 s each on 8 vCPUs (Intel Xeon).", "PBEsol points that relax a cluster, with the search for lower states (first steps chosen on PET-MAD-S v1.6.0, corrected to them), in the DFT code, 2 runs (49 to 50 atoms): 82 to 149 s each on 16 vCPUs (AMD EPYC, Intel Xeon).", "rev-vdW-DF2 points that relax a cluster, with the search for lower states (first steps chosen on PET-MAD-S v1.6.0, corrected to them), in the DFT code, 2 runs (49 to 50 atoms): 82 to 233 s each on 16 vCPUs (AMD EPYC, Intel Xeon).", "r²SCAN+rVV10 scan of a sheet's lattice constant in the DFT code (3 atoms): 13 s on 8 vCPUs (AMD EPYC).", "r²SCAN+rVV10 relaxation of a clean slab (48 atoms): 75 s on 16 vCPUs (AMD EPYC).", "test of whether clusters break a slab's bonds, on the learned potential PET-MAD-S v1.6.0 (52 atoms): 86 s on 4 vCPUs (Intel Xeon).", "test of whether clusters break a slab's bonds, on the learned potential PET-OMat-S v1.0.0 (52 atoms): 96 s on 4 vCPUs (AMD EPYC).", "drawing of a cluster's random starts, 14 runs (49 to 54 atoms): 2 to 5 s each on 4 vCPUs (AMD EPYC).", "PBEsol scan of a sheet's lattice constant in the DFT code (3 atoms): 12 s on 8 vCPUs (AMD EPYC).", "PBEsol relaxation of a clean slab, 2 runs (48 atoms): 8 to 68 s each on 16 vCPUs (AMD EPYC).", "rev-vdW-DF2 scan of a sheet's lattice constant in the DFT code (3 atoms): 23 s on 8 vCPUs (AMD EPYC).", "rev-vdW-DF2 relaxation of a clean slab, 2 runs (48 atoms): 11 to 86 s each on 16 vCPUs (AMD EPYC, Intel Xeon).", "r²SCAN+rVV10 single point of a clean slab, with the search for lower states, in the DFT code (48 atoms): 66 s on 16 vCPUs (AMD EPYC).", "r²SCAN+rVV10 states of a free atom in the DFT code (1 atoms): 34 s on 8 vCPUs (AMD EPYC).", "r²SCAN+rVV10 relaxation of a bulk metal in the DFT code (2 atoms): 15 s on 8 vCPUs (AMD EPYC).", "r²SCAN+rVV10 single point of a clean slab, for its band edges, in the DFT code (48 atoms): 8 s on one H200.", "PBEsol single point of a clean slab, with the search for lower states, in the DFT code (48 atoms): 32 s on 16 vCPUs (AMD EPYC).", "PBEsol states of a free atom in the DFT code (1 atoms): 11 s on 8 vCPUs (AMD EPYC).", "PBEsol relaxation of a bulk metal in the DFT code (2 atoms): 9 s on 8 vCPUs (AMD EPYC).", "rev-vdW-DF2 single point of a clean slab, with the search for lower states, in the DFT code (48 atoms): 40 s on 16 vCPUs (AMD EPYC).", "rev-vdW-DF2 states of a free atom in the DFT code (1 atoms): 17 s on 8 vCPUs (AMD EPYC).", "rev-vdW-DF2 relaxation of a bulk metal in the DFT code (2 atoms): 11 s on 8 vCPUs (AMD EPYC).", "HSE06+D3(BJ) single point of a clean slab, with the search for lower states, in the DFT code (48 atoms): 23 s on one H200.", "HSE06+D3(BJ) states of a free atom in the DFT code (1 atoms): 40 s on 8 vCPUs (AMD EPYC 9755).", "HSE06+D3(BJ) single point of a clean slab, for its band edges, in the DFT code (48 atoms): 8 s on one H200."]}